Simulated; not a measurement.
{"series": "Crystals of Br and Ta", "what_changes": "the composition, and with it the structure", "about": "These values are gathered from the members' own records, and the series may have further members that aren't given here. A pair of members is compared in the methods that have both. The methods disagree on it if two put it in opposite orders, each by more than any stated margin, and it's otherwise too close to tell if one is within that margin. Signs are counted likewise. A percentage is null where the mean size is within the margin. Agreement between methods doesn't show that they're right.", "quantities": [{"quantity": "the static energy of formation from the elements, in eV an atom", "methods_and_checks": ["Plane-wave PAW DFT, with no Hubbard U or spin–orbit coupling. rev-vdW-DF2 made the structures, and the other functionals are single points on those. Each energy had a search for lower electronic states, and is extrapolated to no smearing. optB88-vdW is close kin to rev-vdW-DF2, so their agreement shows little, and RPBE has no dispersion, which leaves layered and molecular crystals strained or unbound. Br is counted from the free molecule. This sort of solid hasn't been checked against measurements here."], "members": [{"member": "TaBr5 in Pnma (62)", "rev-vdW-DF2": -1.181, "r²SCAN+rVV10": -1.308, "optB88-vdW": -1.263, "RPBE": -0.915}, {"member": "Ta3Br7 in Cmce (64)", "rev-vdW-DF2": -1.102, "r²SCAN+rVV10": -1.238, "optB88-vdW": -1.17, "RPBE": -0.841}], "agreement": {"margin": 0.01, "all methods": {"on_each_member's_sign": {"agree": 2, "disagree": 0}, "on_each_pair's_order": {"agree": 1, "disagree": 0}}, "r²SCAN+rVV10 against rev-vdW-DF2": {"on_each_member's_sign": {"agree": 2, "disagree": 0}, "on_each_pair's_order": {"agree": 1, "disagree": 0}, "mean_difference": -0.131, "mean_absolute_difference_as_percent_of_the_mean_size": 11.5, "mean_absolute_difference_in_changes_between_members_as_percent_of_their_mean_size": 11.4}, "optB88-vdW against rev-vdW-DF2": {"on_each_member's_sign": {"agree": 2, "disagree": 0}, "on_each_pair's_order": {"agree": 1, "disagree": 0}, "mean_difference": -0.075, "mean_absolute_difference_as_percent_of_the_mean_size": 6.6, "mean_absolute_difference_in_changes_between_members_as_percent_of_their_mean_size": 17.7}, "RPBE against rev-vdW-DF2": {"on_each_member's_sign": {"agree": 2, "disagree": 0}, "on_each_pair's_order": {"agree": 1, "disagree": 0}, "mean_difference": 0.264, "mean_absolute_difference_as_percent_of_the_mean_size": 23.1, "mean_absolute_difference_in_changes_between_members_as_percent_of_their_mean_size": 6.3}}}]}